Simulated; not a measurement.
{"material": "amorphous As₁₉Ge₁₁S₅₀.₄Se₁₉.₆", "family": "chalcogenide glasses", "design": {"Ge": 11, "As": 19, "Sb": 0, "Si": 0, "Ga": 0, "chalcogens": {"S": 72, "Se": 28}}, "nominal_atomic_percent": {"As": 19, "Ge": 11, "S": 50.4, "Se": 19.6}, "method": "One small cell of this glass, which a learned potential quenched from the melt. r²SCAN-D3 in the DFT code relaxed the atoms without spin, in a cell whose volume the potential had set, and HSE06 was run on the result. A gap lies between a cell's highest filled and lowest empty levels at Γ. The gap without tail states leaves about four orbitals per hundred atoms out of each band. The formation energy is from the elements' crystals, with no correction. The quench is many orders of magnitude faster than any real melt's, and the glass has no hydrogen or pores, so a deposited film may be denser or lighter. This composition may crystallise or unmix when it is really melted. In tests r²SCAN-D3 lowered the potential's resting cells by 20 to 75 meV/atom, so the potential's structures are approximate.", "check_against_measurements": "None of these values has been checked against measurements.", "atoms_in_the_cell": {"As": 16, "Ge": 9, "S": 42, "Se": 16}, "shows_crystalline_order": false, "formation_energy_ev_per_atom": -0.093, "r2scan_gap_ev": 1.243, "r2scan_gap_without_tail_states_ev": 2.012, "hse06_gap_ev": 1.922, "hse06_gap_without_tail_states_ev": 2.647, "relaxation": {"converged": true, "steps": 34, "energy_change_ev": -2.57, "largest_force_left_ev_per_angstrom": 0.046}, "structure_from_the_learned_potential": {"cubic_cell_side_angstrom": 13.491, "positions_angstrom": {"As": [[9.669, 9.064, 4.902], [3.984, 1.056, 1.068], [11.093, 9.564, 8.025], [1.37, 1.268, 3.395], [7.865, 8.565, 9.213], [5.517, 5.292, 12.324], [10.209, 2.7, 3.218], [4.271, 8.619, 0.004], [11.932, 2.919, 9.9], [2.676, 12.246, 12.717], [7.958, 2.933, 0.363], [9.297, 0.121, 12.271], [2.354, 13.291, 9.437], [0.919, 9.617, 9.71], [0.623, 7.31, 1.318], [11.066, 8.933, 1.591]], "Ge": [[6.982, 7.274, 12.313], [13.139, 3.965, 1.578], [13.487, 10.247, 12.966], [2.968, 3.105, 9.129], [2.163, 4.589, 3.856], [10.639, 0.265, 8.999], [2.073, 5.928, 7.655], [8.485, 13.393, 2.114], [3.995, 7.559, 5.227]], "S": [[9.64, 7.01, 3.825], [7.523, 3.708, 5.118], [9.951, 2.387, 8.884], [10.223, 5.635, 5.229], [9.965, 10.295, 3.025], [5.616, 8.933, 11.723], [0.234, 5.376, 6.438], [0.672, 6.153, 4.574], [12.396, 3.274, 3.559], [12.528, 0.733, 10.091], [13.09, 8.872, 2.631], [7.098, 1.641, 2.005], [1.505, 6.102, 9.837], [3.818, 4.527, 7.632], [7.994, 12.409, 4.106], [4.575, 10.129, 3.203], [3.393, 0.27, 3.126], [0.375, 8.085, 12.672], [9.705, 4.199, 1.662], [1.999, 2.7, 5.042], [3.06, 8.888, 3.632], [7.889, 7.603, 0.808], [4.597, 2.265, 10.424], [2.053, 0.854, 13.366], [11.466, 10.725, 0.243], [2.619, 11.694, 7.819], [1.897, 4.085, 1.692], [12.41, 0.851, 5.982], [2.685, 7.953, 7.01], [1.916, 1.494, 8.01], [9.508, 7.924, 7.801], [12.3, 5.968, 1.119], [1.593, 11.072, 0.821], [6.174, 4.274, 0.734], [1.599, 4.184, 10.567], [3.885, 6.393, 13.449], [11.17, 3.328, 12.044], [0.749, 10.862, 7.794], [6.728, 0.273, 4.984], [13.416, 11.243, 10.963], [8.555, 5.02, 6.283], [8.531, 7.016, 10.752]], "Se": [[10.732, 0.617, 2.09], [7.378, 1.482, 11.804], [9.269, 12.282, 10.252], [4.343, 5.456, 4.188], [6.064, 8.721, 1.774], [0.368, 13.082, 4.85], [12.529, 8.157, 9.343], [12.804, 2.444, 13.222], [4.725, 0.182, 9.687], [6.126, 7.301, 8.069], [4.838, 12.452, 0.245], [8.25, 11.978, 0.23], [11.914, 9.177, 5.786], [6.168, 8.31, 5.943], [7.964, 1.716, 6.123], [11.035, 12.846, 6.827]]}}, "structure_relaxed_by_dft": {"cubic_cell_side_angstrom": 13.491, "positions_angstrom": {"As": [[9.604, 9.119, 4.632], [3.652, 0.226, 1.802], [11.122, 9.392, 7.781], [1.011, 1.028, 3.714], [7.954, 8.547, 9.098], [5.57, 5.414, 12.264], [10.278, 2.903, 3.032], [4.659, 8.766, 0.161], [12.401, 3.095, 9.857], [1.652, 13.106, 12.734], [7.716, 3.258, 0.771], [9.453, 0.49, 12.387], [2.465, 13.007, 9.268], [0.851, 9.439, 9.497], [0.881, 7.647, 1.079], [10.961, 8.463, 1.364]], "Ge": [[7.275, 7.272, 12.273], [13.366, 4.326, 1.249], [13.04, 10.392, 12.639], [3.332, 2.766, 9.454], [2.384, 4.409, 3.983], [10.615, 0.714, 9.075], [2.382, 5.498, 8.05], [8.547, 0.057, 2.108], [3.928, 7.501, 5.456]], "S": [[9.382, 6.951, 3.753], [7.306, 3.648, 5.272], [10.37, 2.907, 8.799], [10.015, 5.617, 5.135], [9.91, 10.076, 2.61], [6.038, 9.127, 11.939], [0.717, 4.526, 6.839], [0.807, 5.576, 5.094], [12.3, 3.865, 3.202], [12.604, 0.821, 10.074], [13.044, 9.005, 2.252], [7.164, 1.852, 2.383], [1.699, 5.733, 10.175], [4.269, 4.319, 8.172], [8.04, 12.414, 3.999], [4.716, 9.824, 3.344], [2.27, 12.704, 3.326], [1.172, 8.867, 12.659], [9.607, 4.286, 1.345], [2.74, 2.314, 4.585], [2.984, 8.877, 3.964], [8.325, 7.304, 0.623], [4.554, 1.523, 10.851], [2.074, 1.393, 0.605], [10.98, 9.626, 12.877], [2.734, 11.484, 7.595], [2.042, 4.578, 1.773], [11.714, 0.986, 5.827], [2.671, 7.546, 7.316], [2.257, 1.444, 8.053], [9.468, 7.888, 7.544], [12.847, 6.183, 0.141], [13.438, 12.172, 0.441], [5.999, 4.595, 0.913], [2.033, 3.838, 10.971], [3.937, 6.647, 13.077], [11.419, 3.513, 11.893], [0.875, 10.623, 7.537], [6.955, 0.198, 5.198], [13.16, 11.112, 10.522], [8.325, 5.054, 6.271], [8.57, 6.893, 10.483]], "Se": [[10.764, 0.807, 1.882], [7.804, 2.323, 12.12], [8.818, 13.122, 10.219], [4.488, 5.403, 4.484], [6.107, 8.491, 2.091], [0.219, 13.443, 5.711], [12.632, 7.885, 8.913], [12.884, 2.531, 13.23], [4.845, 13.178, 9.652], [6.182, 7.284, 8.087], [3.642, 12.007, 0.117], [8.094, 12.394, 0.1], [11.85, 9.075, 5.496], [5.997, 8.512, 6.032], [8.269, 1.721, 6.109], [10.607, 13.001, 7.008]]}}, "run_times": ["a learned potential's quench at 0.5 K/ps in LAMMPS, 4 melts to a run, 4 runs (399 to 401 atoms): 4,960 to 7,932 s each on 4 vCPUs (AMD EPYC).", "a learned potential's quench of 6 small cells in LAMMPS (82 atoms): 282 s on 4 vCPUs (AMD EPYC).", "r²SCAN-D3 relaxation, 6 runs (79 to 83 atoms): 92 to 300 s each on 16 vCPUs (AMD EPYC, Intel Xeon).", "r²SCAN-D3 single point, 6 runs (79 to 83 atoms): 6 to 16 s each on 16 vCPUs (AMD EPYC, Intel Xeon).", "HSE06 single point, 6 runs (79 to 83 atoms): 23 to 53 s each on 16 vCPUs (AMD EPYC, Intel Xeon)."]}